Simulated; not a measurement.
{"formula": "Sc2ZnAl5", "space_group": "Pbam", "property": "plasma frequency and Fermi velocity", "method": {"name": "r²SCAN", "program": "The DFT code and BoltzTraP2 26.3.1", "known_error": "In our tests on 28 metals, its plasma frequencies missed the measured ones by 13% in the median and were mostly too high, most of all in the magnets Fe and FeSn, at 1.7 and 2.6 times the measured."}, "notes": ["BoltzTraP2 interpolated the bands from 2376 irreducible k-points. The sums over the Fermi surface are at 300 K, without spin–orbit coupling. The plasma frequency is Drude's, unscreened. All electrons are taken to have one mean free path λ, which isn't calculated. Correlations that make electrons heavier are left out."], "values": {"plasma_frequency_eV": 4.97, "rms_fermi_velocity_1e5_m_per_s": 7.15, "resistivity_times_mean_free_path_1e-16_ohm_m2": 15.3, "lowest_plasma_frequency_eV": 4.88, "highest_plasma_frequency_eV": 5.12, "resistivity_times_mean_free_path_along_best_axis_1e-16_ohm_m2": 13.9, "resistivity_times_mean_free_path_along_worst_axis_1e-16_ohm_m2": 16.8}, "structure": {"cell": {"a": 5.76, "b": 11.512, "c": 4.077}, "sites": [["Sc", "4g", 0.2465, 0.3736, 0], ["Zn", "2b", 0, 0, 0.5], ["Al", "2d", 0, 0.5, 0.5], ["Al", "4g", 0.2459, 0.1233, 0], ["Al", "4h", 0.0013, 0.7515, 0.5]], "relaxed_in": "r²SCAN", "starting_structure": "a guess, made by putting other elements into another crystal's structure, and relaxing or resizing it with learned potentials"}, "ground_state": {"method": "r²SCAN", "program": "dft", "energy_above_hull_meV_per_atom": 0, "magnetic_order": "none"}, "notes_on_the_results": {"notes": ["The plasma frequency is 5.12 eV along c, 4.92 along a and 4.88 along b, with a root mean square of 4.97. On their own k-mesh, these sums have 0.31 states per eV and atom at the Fermi level.", "The resistivity times λ is 13.9 × 10⁻¹⁶ Ω m² along c, 15.5 along a and 16.8 along b, with a harmonic mean of 15.3."]}, "run_times": {"this_property": ["r²SCAN single point with band energies, 10 runs (16 atoms, 180 k-points): from 8 s (bands at 64 k-points) to 35 s (bands at 1,188 k-points) on 16 vCPUs (AMD EPYC), summing to 3.1 min.", "BoltzTraP2, band interpolation and Boltzmann transport, 5 runs (16 atoms, 6 bands): from 8 s (64 irreducible k-points) to 44 s (2,376 irreducible k-points) on 4 vCPUs (AMD EPYC), summing to 89 s.", "Together these used 56 vCPU-minutes."]}}